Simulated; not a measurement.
{"formula": "OsF7", "space_group": "P-1", "property": "orbital make-up of the electronic states", "method": {"name": "r²SCAN+rVV10, with Löwdin's projections of the states", "program": "our DFT code", "known_error": "In our tests on 61 crystals, our DFT code and VASP agreed within 0.05 eV on a centre and 1 point on a share nine times in ten, but another choice of orbitals often changes a share by 10 to 60% of itself, and typically moves a centre by 0.1 eV, or by 0.3 for an early metal's d and 0.7 for a metal's p."}, "notes": ["Our DFT code projects the states on free atoms' orbitals, made orthogonal by Löwdin's method, and our own script averages over energy, so counts and shares are approximate.", "A shell's centre is the mean energy of the middle 80% of its filled states, over all its element's atoms, and its marks are the means around their 10% and 90% points. Its count includes its share of the bonds, so a formally empty shell has one too.", "What a shell has below the lowest energy that is counted, as in the 2s bands of N, O and F, is left out, so its count can be short.", "Energies are from the valence-band top, and states are counted down to −12 eV. A shell may have gaps between its marks, so its centre is a mean and needn't be a level. Weight in a distant band can pull a mark far out, and the centre too.", "The shares of the highest filled and the lowest empty state are means over any states that are degenerate with them. Those within 0.3 eV can differ, since a flatter band nearby can outweigh that state.", "The rest of the states lies in shells that aren't named, such as most elements' outer s, or in no orbital, as between the atoms. Most metals' empty p shells aren't projected on, so their neighbours' counts and shares take in part of that weight.", "These states are calculated without spin–orbit coupling, which would split Os 5d, and could mix or swap the make-up of the band edges.", "The remaining notes are on the crystal's structure and ground state.", "The ground state's two gaps alone don't show whether spin–orbit coupling has inverted the bands.", "Without a U, the gap in r²SCAN+rVV10 of a compound with moments on an open d shell can be several times too narrow.", "The magnetic orders were compared without spin–orbit coupling, which is strong on Os, and can change which is lowest.", "r²SCAN+rVV10 can choose the wrong magnetic order, or give one to a crystal that really has none."], "caution": "The crystal's structure or ground state is in some doubt; see the notes after the results.", "values": {"filled_shells": {"Os 5d": {"electrons_per_atom": 4.5, "centre_eV": -6.83, "lower_mark_eV": -7.7, "upper_mark_eV": -2.4}, "F 2p": {"electrons_per_atom": 5.3, "centre_eV": -3.84, "lower_mark_eV": -7.0, "upper_mark_eV": -1.8}}, "shares_within_0.3_eV_of_the_valence_band_top_percent": {"F 2p": 52, "Os 5d": 46, "the rest": 2}, "shares_within_0.3_eV_of_the_conduction_band_bottom_percent": {"F 2p": 50, "Os 5d": 48, "the rest": 2}, "shares_of_the_highest_filled_state_percent": {"F 2p": 54, "Os 5d": 44, "the rest": 2}, "shares_of_the_lowest_empty_state_percent": {"Os 5d": 50, "F 2p": 48, "the rest": 2}}, "structure": {"cell": {"a": 4.98, "b": 4.989, "c": 9.329, "alpha": 84.5, "beta": 103.17, "gamma": 115.04}, "sites": [["Os", "2i", 0.2077, 0.3359, 0.2465], ["F", "2i", -0.0075, 0.4119, 0.7929], ["F", "2i", 0.01, 0.7205, 0.6085], ["F", "2i", 0.4247, 0.1827, 0.169], ["F", "2i", 0.1302, 0.9494, 0.8629], ["F", "2i", 0.3126, 0.553, 0.0785], ["F", "2i", 0.2977, 0.0706, 0.3853], ["F", "2i", 0.5461, 0.6255, 0.3524]], "relaxed_in": "r²SCAN+rVV10", "starting_structure": "a guess, made by putting other elements into another crystal's structure, and relaxing or resizing it with learned potentials"}, "ground_state": {"method": "r²SCAN+rVV10", "program": "our DFT code", "energy_above_hull_meV_per_atom": 0, "magnetic_order": "antiferromagnetic", "kind_of_order_is_decided_in_this_method": false}, "notes_on_the_results": {"notes": ["The remaining notes are on the crystal's structure and ground state.", "The crystal's relaxation moved far from the starting structure.", "The magnetic order is undecided, since the lowest states are too close to rank with confidence."]}, "run_times": {"this_property": ["Our DFT code, r²SCAN+rVV10 single point with density of states (32 atoms, 192 k-points, 432-point k-mesh for the density of states, spin-polarised): 9.2 min on 16 vCPUs (Intel Xeon)."]}}